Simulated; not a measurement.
{"formula": "Cs2Li2TiS4", "space_group": "P4_2/mcm", "property": "Bader charges", "method": {"name": "r²SCAN+rVV10, with Bader's analysis of the density", "program": "our DFT code", "known_error": "In our tests on over 100 crystals, our DFT code's and VASP's mean charges of an element differed by 0.01 e in the median, and by about 0.3 e at most, in perchlorates, where our DFT code's match a calculation with all the electrons."}, "notes": ["A Bader charge is not an oxidation state: in a salt it's usually smaller, and in an alloy it also counts how the atoms share the space.", "Our own script averages the atoms' charges, and gives any maximum of the density on a bond between two like atoms of a non-metal or metalloid to those atoms.", "The remaining notes are on the crystal's structure and ground state.", "The gap in r²SCAN+rVV10 is typically 20 to 30% too narrow, by our tests."], "values": {"mean_charges_e": {"Cs": 0.81, "Li": 0.88, "Ti": 1.76, "S": -1.29}, "mean_basin_volumes_Å3": {"Cs": 36.5, "Li": 3.7, "Ti": 9.9, "S": 37.4}}, "structure": {"cell": {"a": 5.978, "c": 13.423}, "sites": [["Cs", "4i", 0.27, 0.27, 0], ["Li", "4e", 0, 0.5, 0.25], ["Ti", "2b", 0, 0, 0.25], ["S", "8o", 0.222, 0.222, 0.3435]], "relaxed_in": "r²SCAN+rVV10", "starting_structure": "a guess, made by putting other elements into another crystal's structure, and relaxing or resizing it with learned potentials"}, "ground_state": {"method": "r²SCAN+rVV10", "program": "our DFT code", "energy_above_hull_meV_per_atom": 0, "magnetic_order": "none"}, "run_times": {"this_property": ["Our DFT code, r²SCAN+rVV10 single point with Bader charges (18 atoms, 100 k-points): 66 s on 4 vCPUs (Intel Xeon)."]}}